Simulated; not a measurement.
{"material": "P2₁/c Ca₃WO₆(10-1) on Fm-3m MgSe(100)", "family": "junctions of semiconductors and insulators", "design": {"substrate": "MgSe", "film": "Ca3WO6", "fit": 1}, "method": "One abrupt interface between two stoichiometric slabs in vacuum, at 0 K, with the film strained to the substrate. Indices are on the axes of each space group's standard setting. Each crystal was relaxed beforehand in r²SCAN+rVV10 in VASP. The learned potential PET-MAD ranked its faces and endings, and with D3 chose the arrangement, and but for magnetic metals and some other magnets set the film's thinning and inner displacements and each slab's far face, which DFT holds as they are. r²SCAN+rVV10 in our DFT code (PAW, 480 eV, dipole correction) relaxed up to 6 Å on each side of the interface, and the same atoms of each slab alone, for up to three pairs of endings. The values are those of the pair with the highest work of separation less the cost of its two cuts, which is the potential's less what the bare slabs gain in DFT. Band edges are those of the unstrained bulk crystals in HSE06, plus any spin–orbit shift from r²SCAN in VASP, lined up by the atoms' potentials in each slab's middle, and followed to the interface along any field there.", "check_against_measurements": {"summary": "The valence offsets were compared with published measurements on 103 pairs, whatever face was measured, and the conduction offsets on 40, many of them derived from measured gaps. They were 0.91 and 0.93 eV off (root mean square). Half of the valence offsets were within 0.38 eV, but 19 missed by over 1 eV, and the worst by 3.9 eV. Sorted afterwards, those with a face that is said to be made neutral by a partly filled plane, or with a warning of a field, did no better than predicting no change, and those with a gap of over 6 eV were about 1.2 eV off. The work and the dipole are unchecked. About a fifth of the library was added after this comparison: most of its magnets, ordered alloys and semimetals, every crystal of over 24 atoms, and those with Pr, Nd or a noble gas.", "properties": {"valence offset": {"bar": "missed, with a mean error in a change of 0.92 eV, against a bar of 0.35 and 1.76 for predicting no change", "least_change_taken_as_resolved": "0.95 eV"}, "conduction offset": {"bar": "missed, with a mean error in a change of 0.70 eV, against a bar of 0.35 and 1.42 for predicting no change", "least_change_taken_as_resolved": "0.95 eV"}}}, "known_limit": "Our DFT code often warns that a k-mesh, which is shifted off Γ, lacks the crystal's symmetry. For 107 bulk crystals with that warning, the HSE06 gaps were within 0.1 eV of VASP's. Its effect on the slabs is untested.", "warnings": ["Nothing tests how far the two crystals would react in time, or whether this interface could be grown. Other faces, endings or oxygen contents can give very different values."], "caution": "Some of these results are doubtful; see the notes after them.", "substrate": {"formula": "MgSe", "space_group": "Fm-3m", "lattice_lengths_A": [5.451, 5.451, 5.451], "face": "(100)", "cells_in_the_ending": 1, "outer_planes_before_relaxing": "MgSe, MgSe at 2.7 Å", "on_the_relaxed_bare_face": "each element's outermost atom lies at a depth of 0.0 Å for Se and 0.2 Å for Mg", "hse06_gap_eV": 2.54, "r2scan_rvv10_gap_without_spin_orbit_coupling_eV": 2.47, "spin_orbit_coupling_included": true, "bare_ionisation_energy_eV": 5.51, "bare_electron_affinity_eV": 2.97}, "film": {"formula": "Ca3WO6", "space_group": "P2_1/c", "lattice_lengths_A": [5.518, 5.811, 9.664], "face": "(10-1)", "cells_in_the_ending": 1, "outer_planes_before_relaxing": "O, O₂ at 0.8 Å, Ca₃W at 1.6 Å, O₂ at 2.3 Å (the cut goes through a plane of O₂, and leaves it partly filled, with O)", "on_the_relaxed_bare_face": "each element's outermost atom lies at a depth of 0.0 Å for O, 1.3 Å for W and 1.5 Å for Ca", "note": "The lattice lengths are the unstrained crystal's, and the bare levels the strained film's.", "hse06_gap_eV": 4.62, "r2scan_rvv10_gap_without_spin_orbit_coupling_eV": 3.63, "spin_orbit_coupling_included": true, "bare_ionisation_energy_eV": 7.57, "bare_electron_affinity_eV": 2.95}, "fit": "2 cells of Ca₃WO₆(10-1) on 6 of MgSe(100), with [101] along [011], in 89.1 Å² and 224 atoms; the film is strained by −0.5% and −3.2% in the plane and +1.5% along its normal", "values": {"valence_offset_eV": -1.77, "conduction_offset_eV": 0.32, "work_of_separation_J_per_m2": 1.06, "shortest_distance_across_A": 1.92, "interface_dipole_eV": 0.29, "alignment": "straddling (type I), with the lower conduction edge in MgSe and the higher valence edge in MgSe"}, "standard_errors": {"work_of_separation_J_per_m2": 0.13, "valence_offset_eV": 0.06, "conduction_offset_eV": 0.06, "interface_dipole_eV": 0.17, "shortest_distance_across_A": 0.01}, "definitions": {"valence_offset_eV": "The film's valence edge less the substrate's.", "conduction_offset_eV": "The film's conduction edge less the substrate's.", "work_of_separation_J_per_m2": "The energy to part the interface into two relaxed slabs, with the film still strained.", "shortest_distance_across_A": "The shortest distance between an atom of the substrate and one of the film.", "interface_dipole_eV": "How far joining raises the film's levels against the substrate's, from where a common vacuum level puts them.", "standard_errors": "Rough allowances for tied endings, a field in a slab, charge in r²SCAN's bands or a semimetal's gap on the k-mesh. They aren't statistical, and leave out the method's own error."}, "search": ["the learned potential PET-MAD, with D3's dispersion, relaxed 32 placings of 2 pairs of endings, and has a work of separation of 1.14 J/m² for this one", "MgSe ends, before relaxing and in one cell of its face, in MgSe, MgSe at 2.7 Å", "Ca₃WO₆ ends, before relaxing and in one cell of its face, in O, O₂ at 0.8 Å, Ca₃W at 1.6 Å, O₂ at 2.3 Å (the cut goes through a plane of O₂, and leaves it partly filled, with O)"], "other_endings": ["in the same DFT with Ca₃WO₆ ending in O₂, O at 0.5 Å, Ca₃W at 1.2 Å, O₂ at 2.0 Å, which ranks 0.00 J/m² behind: valence offset −1.88 eV, conduction offset +0.20 eV, dipole −0.05 eV and work of separation 0.80 J/m², with a bare ionisation energy of 7.34 eV for Ca₃WO₆ and O–Mg nearest across (its joined cell's furthest atom, of O, moved 0.75 Å)", "another pair of endings ties with the first, in this ranking or in the potential's alone, so its values could have come first"], "bonding": "shortest distance across 1.92 Å (O–Mg, the film's atom first); contacts within 1.17 times their covalent radii and 0.7 Å of both atoms' shortest: O–Mg 4.5 per nm² at 1.92–2.01 Å, Ca–Se 6.7 per nm² at 2.94–3.17 Å", "structure": {"cell_A": [[7.709, 0.0, 0.0], [0.0, 11.563, 0.0], [0.0, 0.0, 51.2]], "symbols": "Mg Se Mg Se Mg Se Mg Se Mg Se Mg Se Mg Se Mg Se Mg Se Mg Se Mg Se Mg Se Mg Se Mg Se Mg Se Mg Se Mg Se Mg Se Mg Se Mg Se Mg Se Mg Se Mg Se Mg Se Mg Se Mg Se Mg Se Mg Se Mg Se Mg Se Mg Se Mg Se Mg Se Mg Se Mg Se Mg Se Mg Se Mg Se Mg Se Mg Se Mg Se Mg Se O O O Ca Ca W Ca O O O O O O Ca Ca W Ca O O O O O O Ca Ca W Ca O O O O O O Ca Ca W Ca O O O O O O Ca Ca W Ca O O O O O O Ca Ca W Ca O O O O O O Ca Ca W Ca O O O O O O Ca Ca W Ca O O O O O O Ca Ca W Ca O O O O O O Ca Ca W Ca O O O O O O Ca Ca W Ca O O O O O O Ca Ca W Ca O O O O O O Ca Ca W Ca O O O O O O Ca Ca W Ca O O O", "substrate_atoms": 84, "positions_from_the_learned_potential_A": [[0.01, 3.85, 6.81], [1.93, 1.92, 6.6], [1.93, 1.93, 9.34], [7.71, 3.85, 9.44], [0.0, 3.85, 12.13], [1.93, 1.93, 12.13], [1.93, 1.93, 14.86], [0.0, 3.85, 14.86], [0.0, 3.85, 17.58], [1.93, 1.93, 17.58], [1.95, 1.91, 20.16], [0.05, 3.82, 20.34], [7.69, 11.37, 23.21], [2.58, 2.18, 24.32], [0.01, 7.71, 6.81], [1.93, 5.77, 6.6], [1.93, 5.78, 9.34], [7.71, 7.71, 9.44], [0.0, 7.71, 12.13], [1.93, 5.78, 12.13], [1.93, 5.78, 14.86], [0.0, 7.71, 14.86], [0.0, 7.71, 17.58], [1.93, 5.78, 17.58], [1.87, 5.77, 20.37], [0.05, 7.75, 20.36], [7.47, 4.11, 23.42], [1.91, 5.78, 23.21], [0.01, 11.56, 6.81], [1.93, 9.63, 6.6], [1.93, 9.64, 9.34], [7.71, 11.56, 9.44], [0.0, 11.56, 12.13], [1.93, 9.64, 12.13], [1.93, 9.64, 14.86], [0.0, 11.56, 14.86], [0.0, 11.56, 17.58], [1.93, 9.64, 17.58], [1.96, 9.68, 20.18], [0.13, 11.56, 20.51], [7.49, 7.52, 23.24], [2.15, 9.57, 23.96], [3.86, 3.85, 6.81], [5.79, 1.92, 6.6], [5.78, 1.93, 9.34], [3.85, 3.85, 9.44], [3.85, 3.85, 12.13], [5.78, 1.93, 12.13], [5.78, 1.93, 14.86], [3.85, 3.85, 14.86], [3.85, 3.85, 17.58], [5.78, 1.93, 17.58], [5.78, 1.93, 20.37], [3.76, 3.81, 20.27], [4.42, 0.05, 23.79], [5.93, 2.04, 22.96], [3.86, 7.71, 6.81], [5.79, 5.77, 6.6], [5.78, 5.78, 9.34], [3.85, 7.71, 9.44], [3.85, 7.71, 12.13], [5.78, 5.78, 12.13], [5.78, 5.78, 14.86], [3.85, 7.71, 14.86], [3.85, 7.71, 17.58], [5.78, 5.78, 17.58], [5.86, 5.77, 20.22], [3.77, 7.74, 20.25], [3.93, 3.85, 22.88], [5.57, 5.81, 22.72], [3.86, 11.56, 6.81], [5.79, 9.63, 6.6], [5.78, 9.64, 9.34], [3.85, 11.56, 9.44], [3.85, 11.56, 12.13], [5.78, 9.64, 12.13], [5.78, 9.64, 14.86], [3.85, 11.56, 14.86], [3.85, 11.56, 17.58], [5.78, 9.64, 17.58], [5.77, 9.65, 20.35], [3.85, 0.01, 20.39], [3.77, 7.74, 22.82], [5.8, 9.53, 22.96], [5.96, 10.21, 44.6], [6.0, 7.24, 44.01], [0.55, 5.9, 43.77], [4.83, 8.86, 43.05], [2.54, 5.49, 43.01], [6.44, 5.6, 43.35], [0.42, 8.07, 42.88], [4.64, 11.12, 42.54], [6.9, 9.77, 42.12], [2.27, 9.27, 42.13], [6.82, 6.61, 41.54], [2.08, 6.79, 41.25], [4.4, 8.14, 40.96], [0.53, 11.04, 40.44], [6.48, 8.44, 40.28], [2.63, 8.44, 40.36], [4.67, 5.89, 40.36], [0.88, 8.79, 39.73], [3.15, 10.07, 39.52], [6.06, 10.32, 39.09], [3.03, 7.45, 38.78], [5.94, 7.18, 38.49], [0.54, 5.89, 38.23], [4.53, 8.8, 37.64], [2.64, 5.58, 37.56], [6.49, 5.58, 37.56], [0.75, 8.13, 37.48], [4.74, 11.04, 36.88], [7.04, 9.76, 36.62], [2.24, 9.48, 36.33], [6.91, 6.6, 35.99], [2.1, 6.87, 35.69], [4.41, 8.15, 35.43], [0.69, 11.02, 34.83], [6.51, 8.47, 34.76], [2.65, 8.47, 34.76], [4.62, 5.92, 34.68], [0.9, 8.78, 34.08], [3.21, 10.07, 33.83], [6.11, 10.34, 33.53], [3.06, 7.45, 33.18], [5.98, 7.18, 32.89], [0.57, 5.89, 32.63], [4.56, 8.8, 32.04], [2.67, 5.58, 31.96], [6.52, 5.58, 31.96], [0.78, 8.13, 31.88], [4.77, 11.04, 31.28], [7.07, 9.76, 31.03], [2.28, 9.48, 30.73], [6.96, 6.62, 30.42], [2.17, 6.83, 30.02], [4.42, 8.13, 29.82], [0.72, 10.98, 29.39], [6.52, 8.49, 29.21], [2.69, 8.44, 29.13], [4.66, 5.85, 29.04], [0.91, 8.77, 28.56], [3.22, 10.02, 28.13], [6.08, 10.45, 28.14], [3.04, 7.48, 27.46], [5.94, 7.14, 27.45], [0.66, 5.93, 27.09], [4.76, 8.86, 26.51], [2.65, 5.5, 26.25], [6.57, 5.66, 26.36], [0.82, 8.14, 26.41], [4.83, 11.22, 25.71], [6.93, 9.58, 25.91], [7.08, 6.91, 25.07], [5.96, 4.43, 44.6], [6.0, 1.46, 44.01], [0.55, 0.12, 43.77], [4.83, 3.07, 43.05], [2.54, 11.27, 43.01], [6.44, 11.38, 43.35], [0.42, 2.29, 42.88], [4.64, 5.34, 42.54], [6.9, 3.99, 42.12], [2.27, 3.49, 42.13], [6.82, 0.83, 41.54], [2.08, 1.01, 41.25], [4.4, 2.36, 40.96], [0.53, 5.26, 40.44], [6.48, 2.66, 40.28], [2.63, 2.65, 40.36], [4.67, 0.11, 40.36], [0.88, 3.01, 39.73], [3.15, 4.29, 39.52], [6.06, 4.54, 39.09], [3.03, 1.67, 38.78], [5.94, 1.39, 38.49], [0.54, 0.11, 38.23], [4.53, 3.02, 37.64], [2.64, 11.36, 37.56], [6.49, 11.36, 37.56], [0.75, 2.35, 37.48], [4.74, 5.26, 36.88], [7.04, 3.98, 36.62], [2.24, 3.7, 36.33], [6.91, 0.81, 35.99], [2.1, 1.08, 35.69], [4.41, 2.37, 35.43], [0.69, 5.24, 34.83], [6.51, 2.69, 34.76], [2.65, 2.69, 34.76], [4.62, 0.14, 34.68], [0.9, 3.0, 34.08], [3.21, 4.28, 33.83], [6.11, 4.56, 33.53], [3.06, 1.67, 33.18], [5.98, 1.39, 32.89], [0.57, 0.11, 32.63], [4.56, 3.02, 32.04], [2.67, 11.36, 31.96], [6.52, 11.36, 31.96], [0.78, 2.35, 31.88], [4.77, 5.26, 31.28], [7.07, 3.98, 31.03], [2.28, 3.7, 30.73], [6.97, 0.85, 30.44], [2.18, 1.08, 30.1], [4.47, 2.43, 29.84], [0.68, 5.23, 29.23], [6.56, 2.67, 29.19], [2.7, 2.69, 29.16], [4.54, 0.16, 29.11], [0.96, 2.99, 28.48], [3.25, 4.24, 28.11], [6.25, 4.54, 27.93], [3.2, 1.6, 27.66], [6.15, 1.5, 27.24], [0.64, 0.08, 27.29], [4.69, 2.98, 26.48], [2.63, 11.43, 26.36], [6.65, 11.29, 26.48], [0.47, 2.34, 26.35], [4.83, 5.24, 25.78], [7.24, 4.13, 25.37], [7.46, 0.49, 24.98]], "relaxed_positions_A": [[0.01, 3.85, 6.81], [1.93, 1.92, 6.6], [1.93, 1.93, 9.34], [7.71, 3.85, 9.44], [0.0, 3.85, 12.13], [1.93, 1.93, 12.13], [1.93, 1.93, 14.86], [0.0, 3.85, 14.86], [0.0, 3.85, 17.58], [1.93, 1.93, 17.58], [1.94, 1.91, 20.17], [0.04, 3.82, 20.33], [7.71, 11.38, 23.21], [2.58, 2.17, 24.32], [0.01, 7.71, 6.81], [1.93, 5.77, 6.6], [1.93, 5.78, 9.34], [7.71, 7.71, 9.44], [0.0, 7.71, 12.13], [1.93, 5.78, 12.13], [1.93, 5.78, 14.86], [0.0, 7.71, 14.86], [0.0, 7.71, 17.58], [1.93, 5.78, 17.58], [1.87, 5.77, 20.39], [0.05, 7.76, 20.36], [7.47, 4.12, 23.44], [1.91, 5.78, 23.21], [0.01, 11.56, 6.81], [1.93, 9.63, 6.6], [1.93, 9.64, 9.34], [7.71, 11.56, 9.44], [0.0, 11.56, 12.13], [1.93, 9.64, 12.13], [1.93, 9.64, 14.86], [0.0, 11.56, 14.86], [0.0, 11.56, 17.58], [1.93, 9.64, 17.58], [1.96, 9.67, 20.19], [0.13, 11.56, 20.49], [7.48, 7.52, 23.25], [2.15, 9.55, 23.98], [3.86, 3.85, 6.81], [5.79, 1.92, 6.6], [5.78, 1.93, 9.34], [3.85, 3.85, 9.44], [3.85, 3.85, 12.13], [5.78, 1.93, 12.13], [5.78, 1.93, 14.86], [3.85, 3.85, 14.86], [3.85, 3.85, 17.58], [5.78, 1.93, 17.58], [5.78, 1.93, 20.38], [3.77, 3.82, 20.27], [4.43, 0.07, 23.82], [5.94, 2.03, 22.96], [3.86, 7.71, 6.81], [5.79, 5.77, 6.6], [5.78, 5.78, 9.34], [3.85, 7.71, 9.44], [3.85, 7.71, 12.13], [5.78, 5.78, 12.13], [5.78, 5.78, 14.86], [3.85, 7.71, 14.86], [3.85, 7.71, 17.58], [5.78, 5.78, 17.58], [5.84, 5.77, 20.24], [3.77, 7.74, 20.25], [3.93, 3.84, 22.89], [5.57, 5.8, 22.74], [3.86, 11.56, 6.81], [5.79, 9.63, 6.6], [5.78, 9.64, 9.34], [3.85, 11.56, 9.44], [3.85, 11.56, 12.13], [5.78, 9.64, 12.13], [5.78, 9.64, 14.86], [3.85, 11.56, 14.86], [3.85, 11.56, 17.58], [5.78, 9.64, 17.58], [5.76, 9.65, 20.37], [3.84, 0.01, 20.37], [3.78, 7.75, 22.83], [5.8, 9.54, 22.98], [5.96, 10.21, 44.62], [6.0, 7.24, 44.02], [0.55, 5.9, 43.79], [4.83, 8.85, 43.06], [2.54, 5.49, 43.03], [6.44, 5.6, 43.37], [0.42, 8.07, 42.9], [4.64, 11.12, 42.56], [6.9, 9.77, 42.14], [2.28, 9.27, 42.14], [6.82, 6.61, 41.56], [2.08, 6.79, 41.27], [4.4, 8.14, 40.98], [0.53, 11.04, 40.46], [6.48, 8.44, 40.29], [2.64, 8.43, 40.38], [4.67, 5.89, 40.38], [0.88, 8.79, 39.74], [3.15, 10.07, 39.54], [6.07, 10.32, 39.11], [3.03, 7.45, 38.8], [5.95, 7.17, 38.51], [0.54, 5.89, 38.25], [4.53, 8.8, 37.65], [2.64, 5.57, 37.57], [6.49, 5.58, 37.57], [0.75, 8.13, 37.49], [4.74, 11.04, 36.9], [7.04, 9.76, 36.64], [2.25, 9.48, 36.35], [6.91, 6.59, 36.0], [2.1, 6.87, 35.7], [4.41, 8.15, 35.45], [0.69, 11.02, 34.85], [6.51, 8.47, 34.78], [2.65, 8.47, 34.77], [4.62, 5.92, 34.69], [0.9, 8.78, 34.1], [3.21, 10.06, 33.84], [6.11, 10.34, 33.55], [3.07, 7.45, 33.2], [5.98, 7.17, 32.91], [0.57, 5.89, 32.65], [4.57, 8.8, 32.05], [2.67, 5.57, 31.97], [6.53, 5.58, 31.97], [0.78, 8.13, 31.9], [4.77, 11.04, 31.3], [7.07, 9.76, 31.04], [2.28, 9.48, 30.75], [6.96, 6.61, 30.43], [2.17, 6.82, 30.04], [4.42, 8.13, 29.84], [0.71, 10.98, 29.4], [6.52, 8.48, 29.22], [2.69, 8.44, 29.15], [4.66, 5.85, 29.06], [0.91, 8.77, 28.58], [3.23, 10.01, 28.14], [6.1, 10.46, 28.16], [3.05, 7.47, 27.48], [5.95, 7.14, 27.46], [0.66, 5.92, 27.11], [4.76, 8.85, 26.51], [2.66, 5.5, 26.27], [6.57, 5.66, 26.37], [0.82, 8.13, 26.43], [4.83, 11.22, 25.74], [6.91, 9.57, 25.93], [7.09, 6.91, 25.08], [5.96, 4.43, 44.62], [6.0, 1.46, 44.02], [0.55, 0.12, 43.79], [4.83, 3.07, 43.06], [2.54, 11.27, 43.03], [6.44, 11.38, 43.37], [0.42, 2.29, 42.9], [4.64, 5.34, 42.56], [6.9, 3.99, 42.14], [2.28, 3.49, 42.14], [6.82, 0.83, 41.56], [2.08, 1.01, 41.27], [4.4, 2.36, 40.98], [0.53, 5.25, 40.46], [6.48, 2.66, 40.29], [2.64, 2.65, 40.38], [4.67, 0.11, 40.38], [0.88, 3.0, 39.74], [3.15, 4.29, 39.54], [6.07, 4.54, 39.11], [3.03, 1.67, 38.8], [5.95, 1.39, 38.51], [0.54, 0.11, 38.25], [4.53, 3.02, 37.65], [2.64, 11.36, 37.57], [6.49, 11.36, 37.57], [0.75, 2.34, 37.49], [4.74, 5.26, 36.9], [7.04, 3.98, 36.64], [2.25, 3.7, 36.35], [6.91, 0.81, 36.0], [2.1, 1.08, 35.7], [4.41, 2.37, 35.45], [0.69, 5.23, 34.85], [6.51, 2.69, 34.78], [2.65, 2.68, 34.77], [4.62, 0.14, 34.69], [0.9, 3.0, 34.1], [3.21, 4.28, 33.84], [6.11, 4.56, 33.55], [3.07, 1.67, 33.2], [5.98, 1.39, 32.91], [0.57, 0.11, 32.65], [4.57, 3.02, 32.05], [2.67, 11.36, 31.97], [6.53, 11.36, 31.97], [0.78, 2.34, 31.9], [4.77, 5.26, 31.3], [7.07, 3.98, 31.04], [2.28, 3.7, 30.75], [6.97, 0.85, 30.45], [2.18, 1.08, 30.12], [4.46, 2.43, 29.86], [0.68, 5.23, 29.24], [6.56, 2.68, 29.21], [2.7, 2.68, 29.17], [4.55, 0.16, 29.12], [0.96, 2.98, 28.51], [3.25, 4.23, 28.12], [6.26, 4.54, 27.95], [3.2, 1.59, 27.68], [6.15, 1.5, 27.25], [0.65, 0.08, 27.3], [4.69, 2.98, 26.51], [2.63, 11.43, 26.38], [6.66, 11.28, 26.5], [0.47, 2.34, 26.37], [4.83, 5.24, 25.79], [7.25, 4.13, 25.39], [7.46, 0.48, 25.0]], "largest_force_eV_per_A": 0.047}, "notes_on_the_results": {"warnings": ["Ca₃WO₆'s bare levels, and so the dipole, are those of its partly filled plane, and may be far from a real surface's. So may the line-up, where the crystals hardly bond.", "The joined cell has rearranged, moving an atom of Se in MgSe by 1.5 Å, and another search could end elsewhere."]}, "run_times": ["structure search with the learned potential PET-MAD and D3 (224 atoms): 734 s on 16 vCPUs (AMD EPYC).", "r²SCAN+rVV10 potentials and edges of a bulk crystal in our DFT code, 2 runs (2 to 20 atoms): 5 to 10 s each on 16 vCPUs (AMD EPYC, Intel Xeon).", "HSE06 band edges of a bulk crystal in our DFT code (2 atoms): 6 s on 16 vCPUs (AMD EPYC).", "HSE06 band edges of a bulk crystal in our DFT code (20 atoms): 14 s on 60 vCPUs (Intel Xeon).", "r²SCAN+rVV10 relaxation of a slab in our DFT code, 5 runs (84 to 224 atoms): 103 to 652 s each on 16 vCPUs (AMD EPYC, Intel Xeon).", "r²SCAN+rVV10 single point of a slab in our DFT code, 5 runs (84 to 224 atoms): 71 to 558 s each on 16 vCPUs (Intel Xeon)."]}